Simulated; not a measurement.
{"material": "Pnma Cr₃C₂(001) on Fdd2 Ba₃P₄(010)", "family": "metals on semiconductors and insulators", "design": {"substrate": "Ba3P4", "film": "Cr3C2", "fit": 1}, "method": "One abrupt interface between two stoichiometric slabs in vacuum, at 0 K, with the film strained to the substrate. Indices are on the axes of each space group's standard setting. Each crystal was relaxed beforehand in r²SCAN+rVV10 in VASP. The learned potential PET-MAD ranked its faces and endings, and with D3 chose the arrangement, and but for magnetic metals and some other magnets set the film's thinning and inner displacements and each slab's far face, which DFT holds as they are. r²SCAN+rVV10 in our DFT code (PAW, 480 eV, dipole correction) relaxed up to 6 Å on each side of the interface, and the same atoms of each slab alone, for up to three pairs of endings. The values are those of the pair with the highest work of separation less the cost of its two cuts, which is the potential's less what the bare slabs gain in DFT. Band edges are those of the unstrained bulk crystals in HSE06, plus any spin–orbit shift from r²SCAN in VASP, lined up by the atoms' potentials in each slab's middle, and followed to the interface along any field there.", "check_against_measurements": {"summary": "The barriers were compared with published measurements on 249 pairs, whatever face was measured and with a pair's two barriers related by its measured gap, and were 0.45 eV off for electrons and 0.53 for holes (root mean square), with the largest misses on wide gaps. Their differences between two substrates under one metal beat predicting none, though for electrons only narrowly without the gaps of over 5 eV, but those between two metals on one substrate didn't: they were 0.44 eV off against 0.38, though 70% of those measured at 0.2 eV or more had the right sign. The works were compared with those of 62 pairs, mostly from liquid drops on ceramics or glass and then raised by 28% (the median by which the solid metals' calculated surface energies exceed their liquids' measured surface tensions), and were 0.76 J/m² too high on average, most of all on nitrides, SiC and diamond, and their differences were worse than predicting none (1.04 against 0.54 J/m²). The dipole is unchecked. Where two metals' barriers were calculated to differ by 0.65 eV or more, the measured difference was typically a third of that, so a ranking of metals is the calculation's, and may not hold in real contacts. The 25 electron barriers that were calculated at 0.6 eV or less, with 1.5 eV or more for holes, were 0.5 eV too low on average. About a fifth of the library was added after this comparison: most of its magnets, ordered alloys and semimetals, every crystal of over 24 atoms, and those with Pr, Nd or a noble gas. Eleven electron barriers with those metals, seven of them Cr's, were then 0.77 eV off, or 0.43 without Cr on BN, which was 2.2 eV too low. Three more were stopped unfinished.", "properties": {"electron barrier": {"bar": "missed, with an error in a change of substrate of 0.63 eV, against a bar of 0.40 and 1.31 for predicting no change", "least_change_taken_as_resolved": "0.65 eV"}, "hole barrier": {"bar": "missed, with an error in a change of substrate of 0.80 eV, against a bar of 0.40 and 1.71 for predicting no change", "least_change_taken_as_resolved": "0.8 eV"}}, "failed": {"a barrier's change between two metals on one substrate": "an error of 0.44 eV, against a bar of 0.40 and 0.38 for predicting no change", "work of separation": "an error in a change of 1.04 J/m², against a bar of 0.45 and 0.54 for predicting no change"}}, "known_limit": "Against measurements of liquid metals on crystals with a gap, this method's works of separation did worse than predicting no change. They are those of ideal, clean faces, and can be many times the measured ones, above all on diamond, SiC and nitrides. Our DFT code often warns that a k-mesh, which is shifted off Γ, lacks the crystal's symmetry. For 107 bulk crystals with that warning, the HSE06 gaps were within 0.1 eV of VASP's. Its effect on the slabs is untested.", "warnings": ["Cr₃C₂ is taken to have no magnetic order, and so has no spin here, whether or not r²SCAN would give it a moment.", "Nothing tests how far the two crystals would react in time, or whether this interface could be grown. Other faces, endings or oxygen contents can give very different values."], "caution": "Some of these results are doubtful; see the notes after them.", "substrate": {"formula": "Ba3P4", "space_group": "Fdd2", "lattice_lengths_A": [14.824, 18.217, 6.184], "face": "(010)", "cells_in_the_ending": 1, "outer_planes_before_relaxing": "BaP, BaP₂ at 1.5 Å, BaP at 2.9 Å", "on_the_relaxed_bare_face": "each element's outermost atom lies at a depth of 0.0 Å for Ba and 0.1 Å for P", "hse06_gap_eV": 1.07, "r2scan_rvv10_gap_without_spin_orbit_coupling_eV": 0.64, "spin_orbit_coupling_included": true, "bare_ionisation_energy_eV": 3.34, "bare_electron_affinity_eV": 2.27}, "film": {"formula": "Cr3C2", "space_group": "Pnma", "lattice_lengths_A": [5.432, 2.79, 11.383], "face": "(001)", "cells_in_the_ending": 1, "outer_planes_before_relaxing": "Cr, CrC at 0.4 Å, CrC at 1.8 Å, Cr at 2.2 Å", "on_the_relaxed_bare_face": "each element's outermost atom lies at a depth of 0.0 Å for Cr and 0.4 Å for C", "note": "The lattice lengths are the unstrained crystal's, and the bare levels the strained film's.", "bare_work_function_eV": 4.76}, "fit": "6 cells of Cr₃C₂(001) on 2 of Ba₃P₄(010), with [120] along [101], in 91.7 Å² and 190 atoms; the film is strained by +3.7% and −2.8% in the plane and −0.1% along its normal", "values": {"electron_barrier_eV": 0.13, "hole_barrier_eV": 0.94, "work_of_separation_J_per_m2": 1.89, "shortest_distance_across_A": 2.27, "interface_dipole_eV": 2.37}, "standard_errors": {"electron_barrier_eV": 0.2, "hole_barrier_eV": 0.2, "interface_dipole_eV": 0.2}, "definitions": {"electron_barrier_eV": "The substrate's conduction edge less the Fermi level.", "hole_barrier_eV": "The Fermi level less the substrate's valence edge.", "work_of_separation_J_per_m2": "The energy to part the interface into two relaxed slabs, with the film still strained.", "shortest_distance_across_A": "The shortest distance between an atom of the substrate and one of the film.", "interface_dipole_eV": "How far joining raises the film's levels against the substrate's, from where a common vacuum level puts them.", "standard_errors": "Rough allowances for tied endings, a field in a slab, charge in r²SCAN's bands or a semimetal's gap on the k-mesh. They aren't statistical, and leave out the method's own error."}, "search": ["the learned potential PET-MAD, with D3's dispersion, relaxed 32 placings of 2 pairs of endings, and has a work of separation of 1.99 J/m² for this one", "Ba₃P₄ ends, before relaxing and in one cell of its face, in BaP, BaP₂ at 1.5 Å, BaP at 2.9 Å", "Cr₃C₂ ends, before relaxing and in one cell of its face, in Cr, CrC at 0.4 Å, CrC at 1.8 Å, Cr at 2.2 Å"], "other_endings": ["in the same DFT with Cr₃C₂ ending in CrC, CrC at 0.9 Å, Cr at 2.3 Å, CrC at 2.7 Å, which ranks 0.70 J/m² behind: electron barrier 0.42 eV, hole barrier 0.65 eV, dipole +1.60 eV and work of separation 1.18 J/m², with a bare work function of 4.30 eV for Cr₃C₂ and C–P nearest across (its joined cell's furthest atom, of P, moved 2.21 Å; less sure, for a rearranged joined cell)"], "bonding": "shortest distance across 2.27 Å (Cr–P, the film's atom first); contacts within 1.17 times their covalent radii and 0.7 Å of both atoms' shortest: Cr–P 12.0 per nm² at 2.27–2.65 Å, Cr–Ba 4.4 per nm² at 2.99–3.54 Å, C–Ba 2.2 per nm² at 3.06–3.12 Å", "structure": {"cell_A": [[3.092, 7.412, 0.0], [-9.276, 7.412, 0.0], [0.0, 0.0, 46.08]], "symbols": "Ba P P Ba P P Ba Ba P P Ba P P Ba Ba P P Ba P P Ba Ba P P Ba P P Ba Ba P P Ba P P Ba Ba P P Ba P P Ba Ba P P Ba P P Ba Ba P P Ba P P Ba Ba P P Ba P P Ba Ba P P Ba P P Ba C Cr Cr C Cr Cr C C Cr Cr C Cr Cr C Cr Cr C C Cr Cr C Cr Cr C Cr Cr C C Cr Cr C Cr Cr C Cr Cr C C Cr Cr C Cr Cr C Cr Cr C C Cr Cr C Cr Cr C Cr Cr C C Cr Cr C Cr Cr C Cr Cr C C Cr Cr C Cr Cr C Cr Cr C C Cr Cr C Cr Cr C Cr Cr C C Cr Cr C Cr Cr C Cr Cr C C Cr Cr C Cr Cr C Cr Cr C C Cr Cr C Cr Cr C Cr Cr C C Cr Cr", "substrate_atoms": 70, "positions_from_the_learned_potential_A": [[-7.52, 11.29, 6.79], [-1.36, 5.07, 6.86], [-0.04, 6.25, 8.19], [-6.14, 14.69, 8.42], [-6.21, 8.54, 8.14], [-7.56, 9.7, 9.54], [-1.42, 3.57, 9.74], [0.05, 7.35, 11.29], [-6.05, 13.37, 11.39], [-1.58, 4.86, 12.74], [-7.73, 11.12, 12.8], [-4.68, 9.96, 12.86], [-6.05, 8.85, 14.19], [-9.22, 7.49, 14.28], [-1.49, 3.78, 15.88], [1.68, 5.14, 15.96], [-6.22, 13.67, 17.3], [-6.18, 7.41, 17.35], [-0.04, 1.15, 17.41], [-4.51, 9.68, 18.75], [-7.68, 11.04, 18.83], [-3.04, 7.33, 20.43], [0.13, 5.98, 20.52], [1.51, 4.86, 21.85], [-1.54, 3.71, 21.91], [-7.77, 9.96, 21.96], [0.11, 1.46, 23.35], [-6.11, 7.54, 23.41], [-7.63, 11.19, 24.87], [-1.25, 5.24, 25.1], [0.23, 5.9, 26.68], [-6.17, 14.78, 26.53], [-6.32, 8.0, 26.75], [-7.52, 10.14, 27.91], [-1.48, 3.09, 27.27], [-4.43, 3.88, 6.79], [-4.45, 12.48, 6.86], [-6.22, 6.25, 8.19], [-3.05, 7.27, 8.42], [-0.02, 8.54, 8.14], [-1.38, 9.7, 9.54], [-4.51, 10.98, 9.74], [-6.13, 7.35, 11.29], [-2.96, 5.96, 11.39], [-4.68, 12.27, 12.74], [-4.63, 3.71, 12.8], [-1.58, 2.55, 12.86], [0.13, 8.85, 14.19], [-3.04, 7.49, 14.28], [-4.58, 11.2, 15.88], [-4.51, 5.14, 15.96], [-3.13, 6.26, 17.3], [0.0, 7.41, 17.35], [-3.13, 8.57, 17.41], [-1.42, 2.27, 18.75], [-1.49, 11.04, 18.83], [-6.13, 14.75, 20.43], [-6.05, 5.98, 20.52], [-4.68, 4.86, 21.85], [-4.63, 11.12, 21.91], [-1.58, 9.96, 21.96], [-2.88, 8.9, 23.48], [0.14, 7.47, 23.4], [-4.44, 3.95, 24.85], [-4.76, 12.7, 24.65], [-6.39, 5.86, 26.22], [-3.1, 7.29, 26.54], [-0.29, 7.79, 27.81], [-4.05, 4.81, 27.89], [-4.47, 10.53, 26.84], [-5.62, 5.67, 39.29], [-7.46, 6.28, 39.14], [-3.33, 11.35, 38.74], [-6.66, 8.08, 38.52], [-5.79, 6.01, 37.22], [-7.85, 7.24, 36.97], [-3.44, 11.56, 36.74], [-6.34, 7.34, 35.62], [-5.03, 4.27, 35.4], [-4.01, 12.94, 35.01], [-3.19, 10.97, 33.87], [-6.47, 7.66, 33.6], [-5.43, 5.2, 33.05], [-7.31, 6.01, 32.79], [-2.98, 10.48, 31.68], [-6.07, 6.75, 31.26], [-5.32, 4.88, 30.99], [-7.57, 6.73, 29.98], [-3.75, 12.23, 29.74], [-6.66, 8.3, 29.15], [-5.11, 11.84, 39.29], [-6.94, 12.45, 39.14], [-5.9, 10.12, 38.74], [-6.14, 14.26, 38.52], [-5.27, 12.19, 37.22], [1.94, 6.01, 36.97], [-6.02, 10.33, 36.74], [-5.83, 13.52, 35.62], [-4.52, 10.45, 35.4], [-6.59, 11.71, 35.01], [-5.77, 9.72, 33.87], [-5.95, 13.82, 33.59], [-4.93, 11.35, 33.04], [-6.8, 12.19, 32.77], [-5.59, 9.2, 31.6], [-5.52, 12.89, 31.21], [-4.8, 11.07, 31.0], [2.17, 5.45, 29.98], [-6.39, 10.92, 29.73], [2.97, 7.21, 29.62], [-3.05, 6.9, 39.29], [-4.88, 7.51, 39.14], [-3.84, 5.18, 38.74], [-4.08, 9.32, 38.52], [-3.21, 7.25, 37.22], [-5.27, 8.48, 36.97], [-3.95, 5.38, 36.74], [-3.77, 8.58, 35.62], [-2.46, 5.51, 35.4], [-4.53, 6.76, 35.01], [-3.7, 4.78, 33.88], [-3.91, 8.88, 33.6], [-2.85, 6.4, 33.04], [-4.72, 7.24, 32.79], [-3.51, 4.29, 31.66], [-3.44, 7.97, 31.25], [-2.74, 6.14, 30.97], [-4.98, 7.95, 30.0], [-4.31, 6.07, 29.76], [-4.18, 9.75, 29.65], [-0.99, 1.96, 39.29], [-2.82, 2.57, 39.14], [1.31, 7.65, 38.74], [-2.02, 4.38, 38.52], [-1.15, 2.3, 37.22], [-3.21, 3.54, 36.97], [1.2, 7.85, 36.74], [-1.71, 3.64, 35.62], [-0.39, 0.56, 35.4], [0.63, 9.23, 35.01], [1.45, 7.25, 33.87], [-1.81, 3.94, 33.59], [-0.79, 1.46, 33.03], [-2.65, 2.3, 32.81], [1.62, 6.7, 31.63], [-1.37, 2.98, 31.18], [-0.66, 1.15, 30.99], [-2.92, 2.91, 30.02], [0.87, 8.39, 29.74], [-2.31, 4.77, 29.6], [-0.47, 8.14, 39.29], [-2.31, 8.75, 39.14], [-1.27, 6.41, 38.74], [-1.5, 10.55, 38.52], [-0.64, 8.48, 37.22], [-2.7, 9.71, 36.97], [-1.38, 6.62, 36.74], [-1.19, 9.81, 35.62], [0.12, 6.74, 35.4], [-1.95, 8.0, 35.01], [-1.12, 6.01, 33.87], [-1.3, 10.13, 33.61], [-0.28, 7.65, 33.07], [-2.15, 8.48, 32.82], [-0.89, 5.55, 31.57], [-0.89, 9.2, 31.29], [-0.16, 7.36, 31.05], [-2.41, 9.15, 30.03], [-1.58, 7.31, 29.73], [-1.63, 10.9, 29.55], [-7.68, 10.61, 39.29], [-0.24, 3.8, 39.14], [-8.48, 8.88, 38.74], [0.56, 5.61, 38.52], [1.42, 3.54, 37.22], [-0.63, 4.77, 36.97], [0.68, 1.68, 36.74], [0.87, 4.87, 35.62], [-7.09, 9.21, 35.4], [0.11, 3.06, 35.01], [-8.34, 8.49, 33.86], [0.74, 5.17, 33.6], [-7.5, 10.15, 33.06], [-0.09, 3.54, 32.78], [-8.07, 8.02, 31.6], [1.11, 4.27, 31.23], [-7.38, 9.85, 31.06], [-0.42, 4.21, 29.94], [0.5, 2.3, 29.74], [0.41, 5.82, 29.16]], "relaxed_positions_A": [[-7.52, 11.29, 6.79], [-1.36, 5.07, 6.86], [-0.04, 6.25, 8.19], [-6.14, 14.69, 8.42], [-6.21, 8.54, 8.14], [-7.56, 9.7, 9.54], [-1.42, 3.57, 9.74], [0.05, 7.35, 11.29], [-6.05, 13.37, 11.39], [-1.58, 4.86, 12.74], [-7.73, 11.12, 12.8], [-4.68, 9.96, 12.86], [-6.05, 8.85, 14.19], [-9.22, 7.49, 14.28], [-1.49, 3.78, 15.88], [1.68, 5.14, 15.96], [-6.22, 13.67, 17.3], [-6.18, 7.41, 17.35], [-0.04, 1.15, 17.41], [-4.51, 9.68, 18.75], [-7.68, 11.04, 18.83], [-3.04, 7.33, 20.43], [0.13, 5.98, 20.52], [1.51, 4.86, 21.85], [-1.54, 3.71, 21.91], [-7.77, 9.96, 21.96], [0.11, 1.43, 23.31], [-6.1, 7.52, 23.43], [-7.68, 11.16, 24.9], [-1.24, 5.21, 25.08], [0.22, 5.89, 26.71], [-6.14, 14.68, 26.53], [-6.31, 7.93, 26.76], [-7.51, 10.07, 27.94], [-1.46, 3.08, 27.3], [-4.43, 3.88, 6.79], [-4.45, 12.48, 6.86], [-6.22, 6.25, 8.19], [-3.05, 7.27, 8.42], [-0.02, 8.54, 8.14], [-1.38, 9.7, 9.54], [-4.51, 10.98, 9.74], [-6.13, 7.35, 11.29], [-2.96, 5.96, 11.39], [-4.68, 12.27, 12.74], [-4.63, 3.71, 12.8], [-1.58, 2.55, 12.86], [0.13, 8.85, 14.19], [-3.04, 7.49, 14.28], [-4.58, 11.2, 15.88], [-4.51, 5.14, 15.96], [-3.13, 6.26, 17.3], [0.0, 7.41, 17.35], [-3.13, 8.57, 17.41], [-1.42, 2.27, 18.75], [-1.49, 11.04, 18.83], [-6.13, 14.75, 20.43], [-6.05, 5.98, 20.52], [-4.68, 4.86, 21.85], [-4.63, 11.12, 21.91], [-1.58, 9.96, 21.96], [-2.88, 8.88, 23.44], [0.13, 7.47, 23.44], [-4.42, 3.9, 24.88], [-4.71, 12.65, 24.62], [-6.36, 5.78, 26.23], [-3.08, 7.27, 26.52], [-0.33, 7.84, 27.81], [-4.01, 4.82, 27.9], [-4.52, 10.48, 26.78], [-5.66, 5.68, 39.3], [-7.5, 6.29, 39.16], [-3.37, 11.36, 38.75], [-6.69, 8.09, 38.53], [-5.83, 6.02, 37.23], [-7.89, 7.25, 36.98], [-3.48, 11.57, 36.76], [-6.38, 7.36, 35.64], [-5.07, 4.28, 35.41], [-4.05, 12.95, 35.03], [-3.23, 10.97, 33.9], [-6.5, 7.67, 33.63], [-5.46, 5.19, 33.06], [-7.35, 6.03, 32.81], [-3.04, 10.48, 31.7], [-6.11, 6.76, 31.3], [-5.34, 4.91, 31.01], [-7.62, 6.73, 30.02], [-3.75, 12.27, 29.74], [-6.65, 8.17, 29.12], [-5.15, 11.85, 39.3], [-6.98, 12.46, 39.16], [-5.94, 10.13, 38.75], [-6.18, 14.27, 38.53], [-5.31, 12.2, 37.23], [1.9, 6.02, 36.98], [-6.05, 10.34, 36.76], [-5.87, 13.53, 35.64], [-4.55, 10.46, 35.41], [-6.63, 11.72, 35.03], [-5.8, 9.73, 33.9], [-5.99, 13.83, 33.61], [-4.96, 11.36, 33.06], [-6.84, 12.21, 32.78], [-5.63, 9.21, 31.65], [-5.58, 12.89, 31.27], [-4.81, 11.12, 31.01], [2.15, 5.46, 29.98], [-6.4, 10.94, 29.77], [2.94, 7.22, 29.62], [-3.08, 6.91, 39.3], [-4.92, 7.52, 39.16], [-3.88, 5.19, 38.75], [-4.12, 9.33, 38.53], [-3.25, 7.26, 37.23], [-5.31, 8.49, 36.98], [-3.99, 5.4, 36.76], [-3.81, 8.59, 35.64], [-2.49, 5.52, 35.41], [-4.57, 6.77, 35.03], [-3.73, 4.78, 33.9], [-3.93, 8.9, 33.62], [-2.88, 6.41, 33.07], [-4.76, 7.25, 32.81], [-3.54, 4.3, 31.66], [-3.5, 7.96, 31.3], [-2.78, 6.15, 30.99], [-5.02, 7.97, 30.04], [-4.34, 6.09, 29.77], [-4.23, 9.76, 29.66], [-1.02, 1.97, 39.3], [-2.86, 2.58, 39.16], [1.27, 7.66, 38.75], [-2.06, 4.39, 38.53], [-1.19, 2.32, 37.23], [-3.25, 3.55, 36.98], [1.16, 7.87, 36.76], [-1.74, 3.65, 35.64], [-0.43, 0.58, 35.41], [0.59, 9.25, 35.03], [1.41, 7.26, 33.9], [-1.85, 3.94, 33.61], [-0.83, 1.45, 33.05], [-2.69, 2.31, 32.8], [1.6, 6.74, 31.62], [-1.43, 2.99, 31.22], [-0.71, 1.17, 31.0], [-2.96, 2.94, 30.03], [0.83, 8.46, 29.75], [-2.32, 4.8, 29.61], [-0.51, 8.15, 39.3], [-2.34, 8.76, 39.16], [-1.3, 6.42, 38.75], [-1.54, 10.57, 38.53], [-0.67, 8.49, 37.23], [-2.73, 9.72, 36.98], [-1.42, 6.63, 36.76], [-1.23, 9.83, 35.64], [0.08, 6.75, 35.41], [-1.99, 8.01, 35.03], [-1.16, 6.01, 33.91], [-1.33, 10.14, 33.63], [-0.31, 7.63, 33.07], [-2.18, 8.48, 32.84], [-0.96, 5.54, 31.6], [-0.93, 9.19, 31.31], [-0.21, 7.34, 31.01], [-2.47, 9.18, 30.07], [-1.68, 7.35, 29.72], [-1.67, 10.9, 29.58], [-7.72, 10.62, 39.3], [-0.28, 3.82, 39.16], [-8.52, 8.89, 38.75], [0.52, 5.62, 38.53], [1.39, 3.55, 37.23], [-0.67, 4.78, 36.98], [0.65, 1.69, 36.76], [0.83, 4.88, 35.64], [-7.13, 9.22, 35.41], [0.07, 3.07, 35.03], [-8.38, 8.51, 33.9], [0.71, 5.18, 33.62], [-7.53, 10.15, 33.09], [-0.13, 3.56, 32.78], [-8.14, 8.01, 31.67], [1.1, 4.26, 31.25], [-7.4, 9.85, 31.08], [-0.44, 4.21, 29.96], [0.47, 2.32, 29.79], [0.33, 5.92, 29.36]], "largest_force_eV_per_A": 0.015}, "notes_on_the_results": {"warnings": ["The Fermi level has reached r²SCAN's own conduction band, whose carriers hold it back, so the barriers are less sure. The edges are read just behind the relaxed atoms.", "The joined cell has rearranged, moving an atom of P in Ba₃P₄ by 2.6 Å, and another search could end elsewhere.", "The crystals have begun to react or mix, and the values include that. These atoms have lost at least half of their shortest bonds to their own crystal, and are bonded to the other: 2 P of Ba₃P₄ (from P to Cr)."]}, "run_times": ["structure search with the learned potential PET-MAD and D3 (190 atoms): 672 s on 16 vCPUs (AMD EPYC).", "r²SCAN+rVV10 potentials and edges of a bulk crystal in our DFT code (14 atoms): 18 s on 16 vCPUs (Intel Xeon).", "HSE06 band edges of a bulk crystal in our DFT code (14 atoms): 19 s on 16 vCPUs (AMD EPYC).", "r²SCAN+rVV10 relaxation of a slab in our DFT code, 5 runs (70 to 190 atoms): 78 to 1,055 s each on 16 vCPUs (AMD EPYC, Intel Xeon).", "r²SCAN+rVV10 single point of a slab in our DFT code, 5 runs (70 to 190 atoms): 144 to 949 s each on 16 vCPUs (Intel Xeon)."]}